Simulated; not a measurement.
{"property": "how strain changes a point defect's energies", "host": "silicon", "formula": "Si", "defect": "Te on a site of Si paired with an interstitial Cl", "symbol": "Te_Si–Cl_i", "method": "Plane-wave PAW DFT, in a supercell of 256 sites with one k-point away from Γ, Gaussian smearing of 0.01 eV and no symmetry, at 0 K and without vibrations, dispersion or spin–orbit coupling. Each charge starts from its own lowest site, structure and spin, which a search of many sites, rebonded shapes and random moves had found in r²SCAN and HSE06, without strain and with an older build. Other low shapes or spins were tried again here, and any that came lower was taken. HSE06 relaxed the atoms to 0.005 eV/Å without strain, and to 0.01 at each strain of the series. DD-r²SCAN and r²SCAN each moved the atoms again, without strain. Each method has its own lattice and elastic constants, and its cutoff's middle is 390 eV in HSE06, 450 eV in DD-r²SCAN and 450 eV in r²SCAN. DD-r²SCAN is a dielectric-dependent global hybrid on r²SCAN, whose 8.5% of exact exchange is the inverse of r²SCAN's optical permittivity. G₀W₀ gives only the slope of the host's gap, on r²SCAN's orbitals and lattice and among 6×6×6 k-points, and warned that its gap or screening isn't converged. Each relaxed cell was searched for lower electronic states. A strained one starts from the unstrained structure and magnetic order, so another form may come lower under strain. Dipoles come from the stress less the perfect supercell's, averaged over the defect's own symmetry. Charged formation energies have Kumagai and Oba's correction, with r²SCAN's static permittivity and its slope in the strain. Their dipoles take the band edge's own slope, in place of the program's estimated offset.", "known_error": "Against measurements, and as a share of their mean size, HSE06 missed the volumes of 12 dopants in Si, Ge, GaAs and diamond by 20% on average, the pressure shifts of 16 levels in Si, Ge, GaAs and InP by 19%, and the traceless dipoles of 6 defects in Si and diamond by 26%, with every clear sign right. Most of those levels' shifts are largely the band's own. No other host was checked, and so no oxide or nitride.", "definitions": "Strain and stress are positive in tension. The conventional cell's a lies along x and its b in the plane of x and y, and tensors are listed as xx, yy, zz, yz, xz and xy. The elastic dipole is minus the formation energy's slope in the strain, with the atoms' chemical potentials fixed. The relaxation volume is that energy's slope in the pressure, where 1 Å³ is 6.24 meV/GPa. It's the crystal's change of volume at a fixed number of sites. An atom's listed neighbours are only its nearest, and may leave out bonds that are over about a tenth longer. A charged defect's values depend on where its electrons go, and have the Fermi level tied to the valence band's top unless they name the conduction band. Where a strain splits either edge, dipoles and slopes take its mean, while the series takes the highest valence state and the lowest conduction one. Under biaxial strain the crystal is a film on the named plane with a free face, and under uniaxial stress a bar along the named direction with free sides, both by linear elasticity. Slopes are for the printed orientation under each equivalent plane or direction. The series takes at each sign the one that lowers the energy most, as if the defect could turn.", "notes": ["At a biaxial strain of -2% in HSE06, the charge +1 may have changed its form, as an atom moved 0.61 Å.", "At a biaxial strain of -1% in HSE06, the charge +1 may have changed its form, as an atom moved 0.77 Å."], "host_crystal": {"space_group": "Fd-3m", "a_b_c_Å": {"HSE06": [5.439, 5.439, 5.439], "DD-r²SCAN": [5.438, 5.438, 5.438], "r²SCAN": [5.444, 5.444, 5.444]}, "volume_per_atom_Å3": {"HSE06": 20.11, "DD-r²SCAN": 20.1, "r²SCAN": 20.17}, "bulk_modulus_GPa": {"HSE06": 98, "DD-r²SCAN": 99, "r²SCAN": 97}, "elastic_constants_in_HSE06_GPa": {"C11": 169, "C12": 63, "C44": 81}, "band_gap_eV": {"HSE06": 1.14, "DD-r²SCAN": 1.13, "r²SCAN": 0.77}, "gap_under_pressure_meV_per_GPa": {"HSE06": -17.8, "DD-r²SCAN": -17.0, "r²SCAN": -17.7, "G₀W₀": -15.4}, "dipole_to_add_per_unit_charge_for_the_conduction_band_in_HSE06_eV": [-1.7, -1.7, -1.7, 0.0, 0.0, 0.0]}, "states": [{"charge": 1, "net_spin_μB": 0, "structure_in_HSE06": {"point_group_within_0.04_Å": "1", "in_words": "One Cl lies between the sites, with 1 Si at 2.07 Å. One Te lies between the sites, with 3 Si at 2.54 to 2.59 Å, 1 Cl at 2.74 Å and 3 Si at 2.96 to 3.04 Å. A site of Si, which in the perfect crystal has 4 neighbours at a mean 2.35 Å, is empty, with 3 Si at 2.69 to 2.71 Å and 1 Si at 3.12 Å from its middle. The host's other largest moves are Si by 0.77 Å, Si by 0.37 Å, Si by 0.36 Å and Si by 0.35 Å.", "nearest_atoms_Å": ["Cl -1.00 -0.84 -0.34", "Te 0.94 0.85 0.57", "Si -1.75 -1.82 -2.01", "Si 1.65 1.58 -1.75", "Si 1.66 -1.48 1.36", "Si -1.40 1.60 1.38", "Si 2.94 2.87 -0.24", "Si 2.96 0.00 2.65", "Si 0.08 2.89 2.66"]}, "elastic_dipole_eV": {"HSE06": [20.1, 19.4, 17.5, 5.9, 6.1, 9.3], "DD-r²SCAN": [20.9, 19.8, 18.3, 6.4, 6.5, 9.5], "r²SCAN": [20.4, 19.7, 18.1, 6.1, 6.2, 9.2]}, "relaxation_volume_Å3": {"HSE06": 31.1, "DD-r²SCAN": 31.8, "r²SCAN": 32.1}, "relaxation_volume_with_the_Fermi_level_at_the_conduction_band_Å3": {"HSE06": 28.2, "DD-r²SCAN": 29.1, "r²SCAN": 29.3}, "slopes_of_the_formation_energy": {"meV_per_%_of_biaxial_strain": {"(0 0 1)": {"HSE06": -266, "DD-r²SCAN": -273, "r²SCAN": -269}, "(0 1 0)": {"HSE06": -232, "DD-r²SCAN": -246, "r²SCAN": -241}, "(1 0 0)": {"HSE06": -219, "DD-r²SCAN": -228, "r²SCAN": -228}}, "meV_per_%_of_strain_under_uniaxial_stress": {"[1 1 0]": {"HSE06": -223, "DD-r²SCAN": -228, "r²SCAN": -224}, "[1 -1 0]": {"HSE06": -25, "DD-r²SCAN": -27, "r²SCAN": -28}, "[1 0 -1]": {"HSE06": -44, "DD-r²SCAN": -46, "r²SCAN": -47}, "[0 1 1]": {"HSE06": -166, "DD-r²SCAN": -174, "r²SCAN": -172}, "[1 0 1]": {"HSE06": -173, "DD-r²SCAN": -185, "r²SCAN": -179}, "[0 1 -1]": {"HSE06": -39, "DD-r²SCAN": -39, "r²SCAN": -42}}}}], "agreement_of_the_methods": "Each of the defect's volumes and slopes has 3 methods. Of the 11 that aren't close to zero, they agree on every sign, and their range is a median 5% of the largest size. With r²SCAN in a supercell of 512 sites with its own shape and k-point, the relaxation volume of the charge +1 is 32.3 Å³ against 32.1, which differs by 1% of the host's volume per atom. Its dipole's components change by up to 0.2 eV and its principal values by 0.5, of at most 34.1.", "series_in_HSE06": {"hydrostatic_pressure": {"volume_change_%": [-1.5, 0.0, 1.5], "pressure_GPa": [1.52, 0.0, -1.42], "band_gap_eV": [1.109, 1.136, 1.162], "charge_+1": {"change_in_formation_energy_meV": [288, 0, -282], "the_same_at_the_conduction_band_meV": [261, 0, -256], "mean_distance_from_Cl_to_its_1_nearest_Si_Å": [2.071, 2.072, 2.074], "mean_distance_from_Te_to_its_3_nearest_Si_Å": [2.555, 2.565, 2.575]}}, "biaxial_strain_on_(0 0 1)_unless_another_is_named": {"strain_%": [-2.0, -1.0, 0.0, 1.0, 2.0], "stress_GPa": [-3.92, -1.9, 0.0, 1.8, 3.49], "volume_change_per_unit_strain": 1.26, "band_gap_eV": [0.89, 1.015, 1.136, 0.965, 0.799], "rise_of_the_valence_top_beyond_its_mean_slope_meV": [97, 46, 0, 86, 169], "what_spin–orbit_coupling_would_add_to_that_rise_meV": [0, 0, 0, -14, -16], "charge_+1": {"plane": ["(1 0 0)", "(1 0 0)", null, "(0 0 1)", "(0 0 1)"], "change_in_formation_energy_meV": [512, 258, 0, -182, -370], "the_same_at_the_conduction_band_meV": [266, 137, 0, -353, -707], "mean_distance_from_Cl_to_its_1_nearest_Si_Å": [2.069, 2.07, 2.072, 2.073, 2.073], "mean_distance_from_Te_to_its_3_nearest_Si_Å": [2.55, 2.557, 2.565, 2.573, 2.582]}}, "uniaxial_stress_along_[1 1 0]_unless_another_is_named": {"strain_%": [-1.0, 0.0, 1.0], "stress_GPa": [-1.76, 0.0, 1.7], "volume_change_per_unit_strain": 0.59, "band_gap_eV": [1.027, 1.136, 1.048], "rise_of_the_valence_top_beyond_its_mean_slope_meV": [74, 0, 40], "what_spin–orbit_coupling_would_add_to_that_rise_meV": [-13, 0, -5], "charge_+1": {"direction": ["[1 -1 0]", null, "[1 1 0]"], "change_in_formation_energy_meV": [94, 0, -185], "the_same_at_the_conduction_band_meV": [-15, 0, -273], "mean_distance_from_Cl_to_its_1_nearest_Si_Å": [2.071, 2.072, 2.072], "mean_distance_from_Te_to_its_3_nearest_Si_Å": [2.557, 2.565, 2.565]}}}, "run_times": ["r²SCAN relaxation and search for lower states of the perfect supercell, in the DFT code (256 atoms): 158 s on 16 vCPUs (AMD EPYC).", "r²SCAN relaxation, in the DFT code, 3 runs (257 atoms): 173 to 364 s each on 8 vCPUs (AMD EPYC, AMD EPYC 9755).", "HSE06 relaxation and search for lower states of the perfect supercell, in the DFT code (256 atoms): 30 s on one H200.", "HSE06 relaxation and search for lower states, in the DFT code (257 atoms): 51 s on one H100.", "HSE06 relaxations and searches for lower states under strain of the perfect supercell, in the DFT code, 2 runs (256 atoms): 59 to 105 s each on one H100.", "HSE06 relaxations and searches for lower states under strain of the perfect supercell, in the DFT code, 3 runs (256 atoms): 61 to 110 s each on one H200.", "HSE06 relaxations and searches for lower states under strain, in the DFT code (257 atoms): 358 s on one H100.", "DD-r²SCAN relaxation and search for lower states of the perfect supercell, in the DFT code (256 atoms): 47 s on one H200.", "DD-r²SCAN relaxation and search for lower states, in the DFT code (257 atoms): 63 s on one H100.", "r²SCAN relaxation and search for lower states, in the DFT code (257 atoms): 392 s on 16 vCPUs (AMD EPYC 9755).", "r²SCAN relaxation and search for lower states of the perfect supercell, in the DFT code (512 atoms): 308 s on 32 vCPUs (AMD EPYC).", "r²SCAN relaxation and search for lower states, in the DFT code (513 atoms): 813 s on 32 vCPUs (AMD EPYC 9755)."]}